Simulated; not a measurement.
{"formula": "Y5Pt6", "space_group": "Cmmm", "property": "electric field gradients and quadrupole couplings", "method": {"name": "r²SCAN", "program": "dft", "known_error": "These runs use's own PAW data, which differ from the ground state's."}, "notes": ["The gradients are for atoms at rest. Vzz is the tensor's principal value of largest size. A site's number counts its element's sites in the structure's order.", "Spin–orbit coupling is left out, which can move the gradients at and beside Pt. In our tests it moved some heavy elements' by next to nothing, and Bi's in Bi₂Se₃ by over half."], "caution": "Some of these results are doubtful; see the notes after them.", "structure": {"cell": {"a": 4.242, "b": 29.514, "c": 3.849}, "sites": [["Y", "2a", 0, 0, 0], ["Y", "4i", 0, 0.3815, 0], ["Y", "4j", 0, 0.1978, 0.5], ["Pt", "4i", 0, 0.2815, 0], ["Pt", "4j", 0, 0.1001, 0.5], ["Pt", "4j", 0, 0.4566, 0.5]], "relaxed_in": "r²SCAN", "starting_structure": "a guess, made by putting other elements into a known structure and scaling its cell"}, "values": {"sites": {"Y1": {"Vzz_1e21_V_per_m2": 5.87, "asymmetry": 0.1}, "Y2": {"Vzz_1e21_V_per_m2": -2.82, "asymmetry": 0.01}, "Y3": {"Vzz_1e21_V_per_m2": -1.01, "asymmetry": 0.73}, "Pt1": {"Vzz_1e21_V_per_m2": 16.2, "asymmetry": 0.11, "Vzz_axis": "along c"}, "Pt2": {"Vzz_1e21_V_per_m2": 21.6, "asymmetry": 0.09, "Vzz_axis": "along c"}, "Pt3": {"Vzz_1e21_V_per_m2": 21.8, "asymmetry": 0.37, "Vzz_axis": "along c"}}}, "ground_state": {"method": "r²SCAN", "program": "dft", "energy_above_hull_meV_per_atom": 48, "magnetic_order": "none"}, "notes_on_the_results": {"notes": ["By Löwdin's projections in the DFT code, Pt1's d orbitals hold 9.10 electrons, and dxy + dx²−y² − (dxz + dyz)/2 − dz² is −0.03, with z along the axis of Vzz; Pt2's d orbitals hold 9.07 electrons, and dxy + dx²−y² − (dxz + dyz)/2 − dz² is −0.07, with z along the axis of Vzz; Pt3's d orbitals hold 9.09 electrons, and dxy + dx²−y² − (dxz + dyz)/2 − dz² is −0.09, with z along the axis of Vzz. These counts move charge from anions to cations, so they compare only between sites with like neighbours, and to about 0.03 electron. A positive imbalance makes Vzz more positive, but uneven p orbitals, which aren't counted, often outweigh it.", "The gradient at Pt1, Pt2 and Pt3 is what is left of large parts that cancel.", "At Y1, Y2 and Y3, a coarser mesh of k-points may change the gradient by up to a quarter, or by 0.04 × 10²¹ V/m² where it is small.", "We haven't compared a gradient at Pt1, Pt2 and Pt3 with measurement, so the known error doesn't cover it."]}, "run_times": {"this_property": ["r²SCAN single point with electric field gradients (11 atoms, 810 k-points): 74 s on 4 vCPUs (Intel Xeon).", "r²SCAN single point with electric field gradients on a coarser k-mesh as a check (11 atoms, 360 k-points): 67 s on 4 vCPUs (Intel Xeon).", "r²SCAN single point (11 atoms, 360 k-points): 41 s on 4 vCPUs (AMD EPYC).", "Together these used 12 vCPU-minutes."]}}